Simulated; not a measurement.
{"material": "P4/nmm BaHBr(001) on Fm-3m CaTe(100)", "family": "junctions of semiconductors and insulators", "design": {"substrate": "CaTe", "film": "BaHBr", "fit": 1}, "method": "One abrupt interface between two stoichiometric slabs in vacuum, at 0 K, with the film strained to the substrate. Indices are on the axes of each space group's standard setting. Each crystal was relaxed beforehand in r²SCAN+rVV10 in VASP. The learned potential PET-MAD ranked its faces and endings, and with D3 chose the arrangement, and but for magnetic metals and some other magnets set the film's thinning and inner displacements and each slab's far face, which DFT holds as they are. r²SCAN+rVV10 in our DFT code (PAW, 480 eV, dipole correction) relaxed up to 6 Å on each side of the interface, and the same atoms of each slab alone, for up to three pairs of endings. The values are those of the pair with the highest work of separation less the cost of its two cuts, which is the potential's less what the bare slabs gain in DFT. Band edges are those of the unstrained bulk crystals in HSE06, plus any spin–orbit shift from r²SCAN in VASP, lined up by the atoms' potentials in each slab's middle, and followed to the interface along any field there.", "check_against_measurements": {"summary": "The valence offsets were compared with published measurements on 103 pairs, whatever face was measured, and the conduction offsets on 40, many of them derived from measured gaps. They were 0.91 and 0.93 eV off (root mean square). Half of the valence offsets were within 0.38 eV, but 19 missed by over 1 eV, and the worst by 3.9 eV. Sorted afterwards, those with a face that is said to be made neutral by a partly filled plane, or with a warning of a field, did no better than predicting no change, and those with a gap of over 6 eV were about 1.2 eV off. The work and the dipole are unchecked. About a fifth of the library was added after this comparison: most of its magnets, ordered alloys and semimetals, every crystal of over 24 atoms, and those with Pr, Nd or a noble gas.", "properties": {"valence offset": {"bar": "missed, with a mean error in a change of 0.92 eV, against a bar of 0.35 and 1.76 for predicting no change", "least_change_taken_as_resolved": "0.95 eV"}, "conduction offset": {"bar": "missed, with a mean error in a change of 0.70 eV, against a bar of 0.35 and 1.42 for predicting no change", "least_change_taken_as_resolved": "0.95 eV"}}}, "known_limit": "Our DFT code often warns that a k-mesh, which is shifted off Γ, lacks the crystal's symmetry. For 107 bulk crystals with that warning, the HSE06 gaps were within 0.1 eV of VASP's. Its effect on the slabs is untested.", "warnings": ["Nothing tests how far the two crystals would react in time, or whether this interface could be grown. Other faces, endings or oxygen contents can give very different values."], "substrate": {"formula": "CaTe", "space_group": "Fm-3m", "lattice_lengths_A": [6.36, 6.36, 6.36], "face": "(100)", "cells_in_the_ending": 1, "outer_planes_before_relaxing": "CaTe, CaTe at 3.2 Å", "on_the_relaxed_bare_face": "each element's outermost atom lies at a depth of 0.0 Å for Te and 0.2 Å for Ca", "hse06_gap_eV": 2.02, "r2scan_rvv10_gap_without_spin_orbit_coupling_eV": 1.9, "spin_orbit_coupling_included": true, "bare_ionisation_energy_eV": 4.66, "bare_electron_affinity_eV": 2.64}, "film": {"formula": "BaHBr", "space_group": "P4/nmm", "lattice_lengths_A": [4.518, 4.518, 7.338], "face": "(001)", "cells_in_the_ending": 1, "outer_planes_before_relaxing": "Br, Ba at 1.1 Å, H₂ at 2.5 Å", "on_the_relaxed_bare_face": "each element's outermost atom lies at a depth of 0.0 Å for Br, 1.2 Å for Ba and 2.6 Å for H", "note": "The lattice lengths are the unstrained crystal's, and the bare levels the strained film's.", "hse06_gap_eV": 4.08, "r2scan_rvv10_gap_without_spin_orbit_coupling_eV": 3.44, "spin_orbit_coupling_included": true, "bare_ionisation_energy_eV": 6.44, "bare_electron_affinity_eV": 2.36}, "fit": "1 cell of BaHBr(001) on 1 of CaTe(100), with [010] along [011], in 20.2 Å² and 30 atoms; the film is strained by −0.5% and −0.5% in the plane and +0.7% along its normal", "values": {"valence_offset_eV": -1.65, "conduction_offset_eV": 0.4, "work_of_separation_J_per_m2": 0.68, "shortest_distance_across_A": 2.9, "interface_dipole_eV": 0.12, "alignment": "straddling (type I), with the lower conduction edge in CaTe and the higher valence edge in CaTe"}, "standard_errors": {}, "definitions": {"valence_offset_eV": "The film's valence edge less the substrate's.", "conduction_offset_eV": "The film's conduction edge less the substrate's.", "work_of_separation_J_per_m2": "The energy to part the interface into two relaxed slabs, with the film still strained.", "shortest_distance_across_A": "The shortest distance between an atom of the substrate and one of the film.", "interface_dipole_eV": "How far joining raises the film's levels against the substrate's, from where a common vacuum level puts them."}, "search": ["the learned potential PET-MAD, with D3's dispersion, relaxed 32 placings, and has a work of separation of 0.69 J/m² for this one", "CaTe ends, before relaxing and in one cell of its face, in CaTe, CaTe at 3.2 Å", "BaHBr ends, before relaxing and in one cell of its face, in Br, Ba at 1.1 Å, H₂ at 2.5 Å"], "other_endings": [], "bonding": "shortest distance across 2.90 Å (Br–Ca, the film's atom first); contacts within 1.17 times their covalent radii and 0.7 Å of both atoms' shortest: Br–Ca 4.9 per nm² at 2.90 Å, Ba–Te 4.9 per nm² at 3.74 Å", "structure": {"cell_A": [[4.497, 0.0, 0.0], [0.0, 4.497, 0.0], [0.0, 0.0, 51.84]], "symbols": "Ca Te Ca Te Ca Te Ca Te Ca Te Ca Te Br Ba H H Ba Br Br Ba H H Ba Br Br Ba H H Ba Br", "substrate_atoms": 12, "positions_from_the_learned_potential_A": [[2.25, 2.25, 6.83], [0.0, 4.5, 6.67], [0.01, 0.0, 9.87], [2.25, 2.25, 9.93], [2.25, 2.25, 13.08], [0.0, 0.0, 13.08], [0.0, 0.0, 16.26], [2.25, 2.25, 16.26], [2.25, 2.25, 19.46], [4.49, 4.5, 19.41], [0.0, 0.0, 22.51], [2.25, 2.25, 22.68], [2.24, 2.25, 45.17], [4.49, 0.01, 43.99], [2.24, 0.0, 42.56], [4.49, 2.25, 42.56], [2.24, 2.25, 41.13], [4.49, 0.0, 40.04], [2.24, 2.25, 37.75], [4.49, 0.0, 36.64], [2.24, 0.0, 35.2], [4.49, 2.25, 35.2], [2.24, 2.25, 33.76], [4.49, 0.0, 32.65], [2.24, 2.25, 30.36], [4.48, 0.01, 29.25], [2.24, 0.0, 27.83], [4.48, 2.25, 27.83], [2.24, 2.25, 26.38], [4.49, 0.0, 25.43]], "relaxed_positions_A": [[2.25, 2.25, 6.83], [0.0, 4.5, 6.67], [0.01, 0.0, 9.87], [2.25, 2.25, 9.93], [2.25, 2.25, 13.08], [0.0, 0.0, 13.08], [0.0, 0.0, 16.26], [2.25, 2.25, 16.26], [2.25, 2.25, 19.46], [4.5, 4.5, 19.4], [-0.0, -0.0, 22.52], [2.25, 2.25, 22.66], [2.24, 2.25, 45.19], [4.49, 0.01, 44.0], [2.24, 0.0, 42.58], [4.49, 2.25, 42.58], [2.24, 2.25, 41.15], [4.49, 0.0, 40.06], [2.24, 2.25, 37.76], [4.49, 0.0, 36.65], [2.24, 0.0, 35.21], [4.49, 2.25, 35.22], [2.24, 2.25, 33.78], [4.49, 0.0, 32.67], [2.24, 2.25, 30.37], [4.49, 0.0, 29.28], [2.24, 0.0, 27.84], [4.49, 2.25, 27.84], [2.24, 2.25, 26.4], [4.49, 0.0, 25.42]], "largest_force_eV_per_A": 0.042}, "run_times": ["structure search with the learned potential PET-MAD and D3 (30 atoms): 89 s on 16 vCPUs (AMD EPYC).", "r²SCAN+rVV10 potentials and edges of a bulk crystal in our DFT code, 2 runs (2 to 6 atoms): 4 s each on 16 vCPUs (AMD EPYC).", "HSE06 band edges of a bulk crystal in our DFT code, 2 runs (2 to 6 atoms): 4 to 5 s each on 16 vCPUs (AMD EPYC).", "r²SCAN+rVV10 relaxation of a slab in our DFT code, 3 runs (12 to 30 atoms): 17 to 50 s each on 16 vCPUs (AMD EPYC, Intel Xeon).", "r²SCAN+rVV10 single point of a slab in our DFT code, 3 runs (12 to 30 atoms): 11 to 38 s each on 16 vCPUs (AMD EPYC, Intel Xeon)."]}